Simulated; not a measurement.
{"material": "I4/mmm Ba₃In₂O₆(001) on P4/nmm BaHBr(001)", "family": "junctions of semiconductors and insulators", "design": {"substrate": "BaHBr", "film": "Ba3In2O6", "fit": 1}, "method": "One abrupt interface between two stoichiometric slabs in vacuum, at 0 K, with the film strained to the substrate. Each crystal was relaxed beforehand in r²SCAN+rVV10 in VASP. The learned potential PET-MAD ranked its faces and endings, and with D3 chose the arrangement, and but for a ferromagnet set the film's thinning and inner displacements and each slab's far face, which DFT holds as they are. r²SCAN+rVV10 in our DFT code (PAW, 480 eV, dipole correction) relaxed up to 6 Å on each side of the interface, and the same atoms of each slab alone, for up to three pairs of endings. The values are those of the pair with the highest work of separation less what its two cuts cost in the potential. Band edges are those of the unstrained bulk crystals in HSE06, plus any spin–orbit shift from r²SCAN in VASP, lined up by the atoms' potentials in each slab's middle, and followed to the interface along any field there.", "check_against_measurements": {"summary": "The valence offsets were compared with published measurements on 103 pairs, whatever face was measured, and the conduction offsets on 40, many of them derived from measured gaps. They were 0.91 and 0.93 eV off (root mean square). Half of the valence offsets were within 0.38 eV, but 19 missed by over 1 eV, and the worst by 3.9 eV. Sorted afterwards, those with a face that is said to be made neutral by a partly filled plane, or with a warning of a field, did no better than predicting no change, and those with a gap of over 6 eV were about 1.2 eV off. The work and the dipole are unchecked. About a fifth of the library was added after this comparison: most of its magnets, ordered alloys and semimetals, every crystal of over 24 atoms, and those with Pr, Nd or a noble gas.", "properties": {"valence offset": {"bar": "missed, with a mean error in a change of 0.92 eV, against a bar of 0.35 and 1.76 for predicting no change", "least_change_taken_as_resolved": "0.95 eV"}, "conduction offset": {"bar": "missed, with a mean error in a change of 0.70 eV, against a bar of 0.35 and 1.42 for predicting no change", "least_change_taken_as_resolved": "0.95 eV"}}}, "known_limit": "Our DFT code often warns that a k-mesh, which is shifted off Γ, lacks the crystal's symmetry. For 107 bulk crystals with that warning, the HSE06 gaps were within 0.1 eV of VASP's. Its effect on the slabs is untested.", "warnings": ["Nothing tests whether the two crystals would react, or whether this interface could be grown. Other faces, endings or oxygen contents can give very different values."], "substrate": {"formula": "BaHBr", "space_group": "P4/nmm", "lattice_lengths_A": [4.518, 4.518, 7.338], "face": "(001)", "cells_in_the_ending": 1, "outer_planes_before_relaxing": "Br, Ba at 1.1 Å, H₂ at 2.5 Å", "hse06_gap_eV": 4.08, "spin_orbit_coupling_included": true, "bare_ionisation_energy_eV": 6.38, "bare_electron_affinity_eV": 2.3}, "film": {"formula": "Ba3In2O6", "space_group": "I4/mmm", "lattice_lengths_A": [4.193, 4.193, 21.545], "face": "(001)", "cells_in_the_ending": 1, "outer_planes_before_relaxing": "O, Ba at 0.3 Å, In at 2.1 Å, O₂ at 2.5 Å", "hse06_gap_eV": 2.12, "spin_orbit_coupling_included": true, "bare_ionisation_energy_eV": 4.71, "bare_electron_affinity_eV": 2.59}, "fit": "5 cells of Ba₃In₂O₆(001) on 4 of BaHBr(001), with [120] along [100], in 81.6 Å² and 237 atoms; the film is strained by −3.6% and −3.6% in the plane and +3.0% along its normal", "values": {"valence_offset_eV": 1.24, "conduction_offset_eV": -0.73, "work_of_separation_J_per_m2": 0.29, "shortest_distance_across_A": 3.32, "interface_dipole_eV": -0.44, "alignment": "straddling (type I), with the lower conduction edge in Ba₃In₂O₆ and the higher valence edge in Ba₃In₂O₆"}, "standard_errors": {}, "definitions": {"valence_offset_eV": "The film's valence edge less the substrate's.", "conduction_offset_eV": "The film's conduction edge less the substrate's.", "work_of_separation_J_per_m2": "The energy to part the interface into two relaxed slabs, with the film still strained.", "shortest_distance_across_A": "The shortest distance between an atom of the substrate and one of the film.", "interface_dipole_eV": "How far joining raises the film's levels against the substrate's, from where a common vacuum level puts them."}, "search": ["the learned potential PET-MAD, with D3's dispersion, relaxed 32 placings, and has a work of separation of 0.31 J/m² for this one", "BaHBr ends, before relaxing and in one cell of its face, in Br, Ba at 1.1 Å, H₂ at 2.5 Å", "Ba₃In₂O₆ ends, before relaxing and in one cell of its face, in O, Ba at 0.3 Å, In at 2.1 Å, O₂ at 2.5 Å"], "other_endings": [], "bonding": "shortest distance across 3.32 Å (O–Br, the film's atom first); contacts within 1.17 times their covalent radii and 0.7 Å of both atoms' shortest: Ba–Br 4.9 per nm² at 3.39–3.48 Å, Ba–Ba 1.2 per nm² at 4.53 Å", "structure": {"cell_A": [[9.036, 0.0, 0.0], [0.0, 9.036, 0.0], [0.0, 0.0, 67.2]], "symbols": "Br Ba H H Ba Br Br Ba H H Ba Br Br Ba H H Ba Br Br Ba H H Ba Br Br Ba H H Ba Br Br Ba H H Ba Br Br Ba H H Ba Br Br Ba H H Ba Br Br Ba H H Ba Br Br Ba H H Ba Br Br Ba H H Ba Br Br Ba H H Ba Br O Ba In O O Ba O O In Ba O O Ba In O O Ba O O In Ba O O Ba In O O Ba O O In Ba O O Ba In O O Ba O O In Ba O O Ba In O O Ba O O In Ba O O Ba In O O Ba O O In Ba O O Ba In O O Ba O O In Ba O O Ba In O O Ba O O In Ba O O Ba In O O Ba O O In Ba O O Ba In O O Ba O O In Ba O O Ba In O O Ba O O In Ba O O Ba In O O Ba O O In Ba O O Ba In O O Ba O O In Ba O O Ba In O O Ba O O In Ba O O Ba In O O Ba O O In Ba O", "substrate_atoms": 72, "positions_from_the_learned_potential_A": [[2.26, 0.0, 6.84], [0.0, 2.26, 8.01], [0.0, 9.04, 9.42], [2.25, 2.26, 9.42], [2.25, 0.0, 10.84], [0.0, 2.26, 11.93], [2.26, 0.0, 14.22], [0.0, 2.26, 15.31], [0.0, 0.0, 16.74], [2.26, 2.26, 16.74], [2.26, 0.0, 18.17], [0.0, 2.26, 19.26], [2.26, 0.0, 21.55], [0.01, 2.23, 22.64], [0.03, 9.02, 24.09], [2.24, 2.23, 24.09], [2.25, 0.02, 25.7], [8.95, 2.28, 26.44], [2.26, 4.52, 6.84], [0.0, 6.78, 8.01], [0.0, 4.52, 9.42], [2.25, 6.78, 9.42], [2.25, 4.52, 10.84], [0.0, 6.78, 11.93], [2.26, 4.52, 14.22], [0.0, 6.78, 15.31], [0.0, 4.52, 16.74], [2.26, 6.78, 16.74], [2.26, 4.52, 18.17], [0.0, 6.78, 19.26], [2.26, 4.52, 21.55], [0.03, 6.8, 22.64], [0.03, 4.5, 23.99], [2.27, 6.81, 24.1], [2.26, 4.53, 25.43], [9.01, 6.69, 26.45], [6.78, 0.0, 6.84], [4.52, 2.26, 8.01], [4.52, 9.04, 9.42], [6.77, 2.26, 9.42], [6.77, 0.0, 10.84], [4.52, 2.26, 11.93], [6.78, 0.0, 14.22], [4.52, 2.26, 15.31], [4.52, 0.0, 16.74], [6.78, 2.26, 16.74], [6.78, 0.0, 18.17], [4.52, 2.26, 19.26], [6.78, 0.0, 21.55], [4.48, 2.24, 22.64], [4.48, 0.01, 24.1], [6.76, 2.23, 23.99], [6.78, 9.03, 25.43], [4.52, 2.34, 26.47], [6.78, 4.52, 6.84], [4.52, 6.78, 8.01], [4.52, 4.52, 9.42], [6.77, 6.78, 9.42], [6.77, 4.52, 10.84], [4.52, 6.78, 11.93], [6.78, 4.52, 14.22], [4.52, 6.78, 15.31], [4.52, 4.52, 16.74], [6.78, 6.78, 16.74], [6.78, 4.52, 18.17], [4.52, 6.78, 19.26], [6.78, 4.52, 21.55], [4.5, 6.81, 22.64], [4.49, 4.53, 23.99], [6.79, 6.8, 23.99], [6.78, 4.51, 25.28], [4.61, 6.77, 26.48], [5.78, 1.98, 60.36], [6.69, 4.69, 60.07], [5.78, 1.98, 58.28], [4.88, 3.78, 57.82], [7.59, 2.88, 57.83], [6.68, 4.69, 55.98], [4.88, 3.78, 54.13], [7.59, 2.88, 54.13], [5.78, 1.98, 53.67], [6.69, 4.69, 51.89], [5.78, 1.98, 51.56], [6.68, 4.69, 49.29], [5.78, 1.98, 48.96], [4.88, 8.3, 47.17], [7.59, 2.88, 46.72], [4.88, 3.78, 46.72], [5.78, 1.98, 44.88], [7.59, 2.88, 43.03], [4.88, 3.78, 43.03], [6.69, 4.69, 42.58], [5.78, 1.98, 40.79], [4.88, 8.3, 40.47], [5.78, 1.98, 38.19], [6.69, 4.69, 37.86], [5.78, 1.98, 36.08], [4.88, 3.78, 35.63], [7.59, 2.88, 35.63], [6.69, 4.7, 33.79], [4.9, 3.74, 31.93], [7.64, 2.91, 31.96], [5.84, 1.94, 31.51], [4.87, 8.24, 29.67], [5.98, 1.96, 29.43], [7.59, 7.4, 60.36], [8.5, 1.07, 60.07], [7.59, 7.4, 58.28], [6.68, 0.17, 57.82], [0.36, 8.3, 57.83], [8.49, 1.07, 55.98], [6.68, 0.17, 54.13], [0.36, 8.3, 54.13], [7.59, 7.4, 53.67], [8.49, 1.07, 51.89], [7.59, 7.4, 51.56], [8.49, 1.07, 49.29], [7.59, 7.4, 48.96], [6.69, 4.69, 47.17], [0.36, 8.3, 46.72], [6.69, 0.17, 46.72], [7.59, 7.4, 44.88], [0.36, 8.3, 43.03], [6.69, 0.17, 43.03], [8.49, 1.07, 42.58], [7.59, 7.4, 40.79], [6.68, 4.69, 40.47], [7.59, 7.4, 38.19], [8.49, 1.07, 37.86], [7.59, 7.4, 36.08], [6.68, 0.17, 35.63], [0.36, 8.3, 35.63], [8.54, 1.09, 33.78], [6.68, 0.17, 32.19], [0.36, 8.35, 31.82], [7.55, 7.47, 31.48], [6.68, 4.69, 29.82], [7.44, 7.56, 29.4], [2.17, 0.17, 60.36], [3.07, 2.88, 60.07], [2.17, 0.17, 58.28], [1.26, 1.98, 57.82], [3.98, 1.07, 57.83], [3.07, 2.88, 55.98], [1.26, 1.98, 54.13], [3.98, 1.07, 54.13], [2.17, 0.17, 53.67], [3.07, 2.88, 51.89], [2.17, 0.17, 51.56], [3.07, 2.88, 49.29], [2.17, 0.17, 48.96], [1.26, 6.5, 47.17], [3.97, 1.07, 46.72], [1.27, 1.98, 46.72], [2.17, 0.17, 44.88], [3.97, 1.07, 43.03], [1.26, 1.98, 43.03], [3.07, 2.88, 42.58], [2.17, 0.17, 40.79], [1.26, 6.49, 40.47], [2.17, 0.17, 38.19], [3.07, 2.88, 37.86], [2.17, 0.17, 36.08], [1.26, 1.98, 35.63], [3.98, 1.07, 35.63], [3.08, 2.83, 33.78], [1.33, 1.98, 31.75], [4.0, 1.02, 31.74], [2.17, 0.15, 31.3], [1.21, 6.48, 29.66], [2.19, 0.1, 29.16], [3.97, 5.59, 60.36], [4.88, 8.3, 60.07], [3.98, 5.59, 58.28], [3.07, 7.4, 57.82], [5.78, 6.49, 57.83], [4.88, 8.3, 55.98], [3.07, 7.4, 54.13], [5.78, 6.49, 54.13], [3.97, 5.59, 53.67], [4.88, 8.3, 51.89], [3.97, 5.59, 51.56], [4.88, 8.3, 49.29], [3.98, 5.59, 48.96], [3.07, 2.88, 47.17], [5.78, 6.5, 46.72], [3.07, 7.4, 46.72], [3.97, 5.59, 44.88], [5.78, 6.49, 43.03], [3.07, 7.4, 43.03], [4.88, 8.3, 42.58], [3.98, 5.59, 40.79], [3.07, 2.88, 40.47], [3.97, 5.59, 38.19], [4.88, 8.3, 37.86], [3.97, 5.59, 36.08], [3.07, 7.4, 35.63], [5.78, 6.49, 35.63], [4.84, 8.29, 33.78], [3.03, 7.38, 31.85], [5.75, 6.48, 31.85], [3.92, 5.54, 31.51], [3.15, 2.85, 29.66], [3.84, 5.42, 29.44], [0.36, 3.79, 60.36], [1.27, 6.49, 60.07], [0.36, 3.78, 58.28], [8.49, 5.59, 57.82], [2.17, 4.69, 57.83], [1.26, 6.49, 55.98], [8.49, 5.59, 54.13], [2.17, 4.69, 54.13], [0.36, 3.78, 53.67], [1.27, 6.5, 51.89], [0.36, 3.78, 51.56], [1.26, 6.5, 49.29], [0.36, 3.78, 48.96], [8.49, 1.07, 47.17], [2.17, 4.69, 46.72], [8.49, 5.59, 46.72], [0.36, 3.78, 44.88], [2.17, 4.69, 43.03], [8.49, 5.59, 43.03], [1.26, 6.5, 42.58], [0.36, 3.78, 40.79], [8.49, 1.07, 40.47], [0.36, 3.78, 38.19], [1.26, 6.5, 37.86], [0.36, 3.78, 36.08], [8.49, 5.59, 35.63], [2.17, 4.69, 35.63], [1.24, 6.53, 33.78], [8.47, 5.64, 31.85], [2.16, 4.68, 32.19], [0.41, 3.82, 31.48], [8.52, 1.14, 29.65], [0.43, 3.92, 29.4]], "relaxed_positions_A": [[2.26, 0.0, 6.84], [0.0, 2.26, 8.01], [0.0, 9.04, 9.42], [2.25, 2.26, 9.42], [2.25, 0.0, 10.84], [0.0, 2.26, 11.93], [2.26, 0.0, 14.22], [0.0, 2.26, 15.31], [0.0, 0.0, 16.74], [2.26, 2.26, 16.74], [2.26, 0.0, 18.17], [0.0, 2.26, 19.26], [2.26, 0.0, 21.55], [0.02, 2.23, 22.64], [0.03, 9.02, 24.09], [2.24, 2.23, 24.09], [2.25, 0.01, 25.69], [8.96, 2.27, 26.47], [2.26, 4.52, 6.84], [0.0, 6.78, 8.01], [0.0, 4.52, 9.42], [2.25, 6.78, 9.42], [2.25, 4.52, 10.84], [0.0, 6.78, 11.93], [2.26, 4.52, 14.22], [0.0, 6.78, 15.31], [0.0, 4.52, 16.74], [2.26, 6.78, 16.74], [2.26, 4.52, 18.17], [0.0, 6.78, 19.26], [2.26, 4.52, 21.55], [0.03, 6.8, 22.63], [0.02, 4.5, 24.0], [2.27, 6.81, 24.09], [2.26, 4.53, 25.41], [9.02, 6.7, 26.48], [6.78, 0.0, 6.84], [4.52, 2.26, 8.01], [4.52, 9.04, 9.42], [6.77, 2.26, 9.42], [6.77, 0.0, 10.84], [4.52, 2.26, 11.93], [6.78, 0.0, 14.22], [4.52, 2.26, 15.31], [4.52, 0.0, 16.74], [6.78, 2.26, 16.74], [6.78, 0.0, 18.17], [4.52, 2.26, 19.26], [6.78, 0.0, 21.55], [4.48, 2.24, 22.64], [4.48, 0.02, 24.09], [6.76, 2.23, 24.0], [6.78, 9.03, 25.42], [4.5, 2.34, 26.5], [6.78, 4.52, 6.84], [4.52, 6.78, 8.01], [4.52, 4.52, 9.42], [6.77, 6.78, 9.42], [6.77, 4.52, 10.84], [4.52, 6.78, 11.93], [6.78, 4.52, 14.22], [4.52, 6.78, 15.31], [4.52, 4.52, 16.74], [6.78, 6.78, 16.74], [6.78, 4.52, 18.17], [4.52, 6.78, 19.26], [6.78, 4.52, 21.55], [4.5, 6.81, 22.64], [4.49, 4.54, 24.0], [6.79, 6.8, 24.0], [6.77, 4.51, 25.28], [4.6, 6.78, 26.51], [5.79, 1.98, 60.36], [6.69, 4.68, 60.06], [5.79, 1.98, 58.27], [4.88, 3.78, 57.82], [7.59, 2.88, 57.82], [6.69, 4.69, 55.97], [4.88, 3.78, 54.12], [7.59, 2.88, 54.12], [5.79, 1.98, 53.67], [6.69, 4.69, 51.89], [5.79, 1.98, 51.56], [6.69, 4.69, 49.28], [5.79, 1.98, 48.95], [4.88, 8.3, 47.17], [7.59, 2.88, 46.72], [4.88, 3.78, 46.72], [5.79, 1.98, 44.87], [7.59, 2.88, 43.03], [4.88, 3.78, 43.03], [6.69, 4.69, 42.57], [5.79, 1.98, 40.79], [4.88, 8.3, 40.46], [5.78, 1.98, 38.19], [6.69, 4.69, 37.86], [5.79, 1.98, 36.08], [4.88, 3.78, 35.62], [7.59, 2.88, 35.62], [6.69, 4.7, 33.78], [4.9, 3.75, 31.94], [7.64, 2.91, 31.97], [5.84, 1.93, 31.52], [4.87, 8.24, 29.66], [5.98, 1.95, 29.45], [7.59, 7.4, 60.36], [8.5, 1.07, 60.06], [7.59, 7.4, 58.27], [6.69, 0.17, 57.82], [0.37, 8.3, 57.82], [8.5, 1.07, 55.97], [6.69, 0.17, 54.12], [0.37, 8.3, 54.12], [7.59, 7.4, 53.67], [8.5, 1.07, 51.89], [7.59, 7.4, 51.56], [8.5, 1.07, 49.28], [7.59, 7.4, 48.95], [6.69, 4.69, 47.17], [0.36, 8.3, 46.72], [6.69, 0.17, 46.72], [7.59, 7.4, 44.87], [0.36, 8.3, 43.03], [6.69, 0.17, 43.03], [8.5, 1.07, 42.57], [7.59, 7.4, 40.79], [6.69, 4.69, 40.46], [7.59, 7.4, 38.19], [8.5, 1.07, 37.86], [7.59, 7.4, 36.08], [6.69, 0.17, 35.62], [0.37, 8.3, 35.62], [8.55, 1.09, 33.78], [6.69, 0.17, 32.2], [0.36, 8.34, 31.84], [7.56, 7.46, 31.48], [6.69, 4.69, 29.8], [7.45, 7.57, 29.41], [2.17, 0.17, 60.36], [3.08, 2.88, 60.06], [2.17, 0.17, 58.27], [1.27, 1.98, 57.82], [3.98, 1.07, 57.82], [3.07, 2.88, 55.97], [1.27, 1.98, 54.12], [3.98, 1.07, 54.12], [2.17, 0.17, 53.67], [3.08, 2.88, 51.89], [2.17, 0.17, 51.56], [3.07, 2.88, 49.28], [2.17, 0.17, 48.95], [1.27, 6.49, 47.17], [3.98, 1.07, 46.72], [1.27, 1.98, 46.72], [2.17, 0.17, 44.87], [3.98, 1.07, 43.03], [1.27, 1.98, 43.03], [3.08, 2.88, 42.57], [2.17, 0.17, 40.79], [1.27, 6.49, 40.46], [2.17, 0.17, 38.19], [3.08, 2.88, 37.86], [2.17, 0.17, 36.08], [1.27, 1.98, 35.62], [3.98, 1.07, 35.62], [3.09, 2.83, 33.77], [1.33, 1.97, 31.78], [4.0, 1.02, 31.76], [2.17, 0.15, 31.32], [1.21, 6.48, 29.65], [2.19, 0.1, 29.19], [3.98, 5.59, 60.36], [4.89, 8.3, 60.06], [3.98, 5.59, 58.27], [3.07, 7.4, 57.82], [5.79, 6.49, 57.82], [4.88, 8.3, 55.97], [3.07, 7.4, 54.12], [5.79, 6.49, 54.12], [3.98, 5.59, 53.67], [4.88, 8.3, 51.89], [3.98, 5.59, 51.56], [4.88, 8.3, 49.28], [3.98, 5.59, 48.95], [3.08, 2.88, 47.17], [5.78, 6.49, 46.72], [3.08, 7.4, 46.72], [3.98, 5.59, 44.87], [5.79, 6.49, 43.03], [3.08, 7.4, 43.03], [4.88, 8.3, 42.57], [3.98, 5.59, 40.79], [3.07, 2.88, 40.46], [3.98, 5.59, 38.19], [4.88, 8.3, 37.86], [3.98, 5.59, 36.08], [3.07, 7.4, 35.62], [5.79, 6.49, 35.62], [4.84, 8.28, 33.77], [3.04, 7.38, 31.87], [5.75, 6.48, 31.85], [3.92, 5.54, 31.52], [3.14, 2.85, 29.66], [3.84, 5.42, 29.45], [0.36, 3.79, 60.36], [1.27, 6.49, 60.06], [0.37, 3.78, 58.27], [8.49, 5.59, 57.82], [2.17, 4.69, 57.82], [1.27, 6.49, 55.97], [8.5, 5.59, 54.12], [2.17, 4.69, 54.12], [0.36, 3.78, 53.67], [1.27, 6.49, 51.89], [0.36, 3.78, 51.56], [1.27, 6.49, 49.28], [0.36, 3.78, 48.95], [8.5, 1.07, 47.17], [2.17, 4.69, 46.72], [8.5, 5.59, 46.72], [0.36, 3.78, 44.87], [2.17, 4.69, 43.03], [8.5, 5.59, 43.03], [1.27, 6.49, 42.57], [0.37, 3.78, 40.79], [8.5, 1.07, 40.46], [0.36, 3.78, 38.19], [1.27, 6.49, 37.86], [0.36, 3.78, 36.08], [8.5, 5.59, 35.62], [2.17, 4.69, 35.62], [1.24, 6.53, 33.78], [8.47, 5.63, 31.86], [2.16, 4.68, 32.21], [0.41, 3.82, 31.5], [8.52, 1.14, 29.64], [0.44, 3.91, 29.43]], "largest_force_eV_per_A": 0.076}, "notes_on_the_results": {"warnings": ["In the slab of Ba₃In₂O₆, the elements' potentials have shifted from the bulk's by amounts that differ by 0.30 eV, and their mean places its edges."]}, "run_times": ["structure search with the learned potential PET-MAD and D3 (237 atoms): 517 s on 16 vCPUs (AMD EPYC).", "r²SCAN+rVV10 potentials and edges of a bulk crystal in our DFT code, 2 runs (6 to 11 atoms): 4 to 12 s each on 16 vCPUs (AMD EPYC).", "HSE06 band edges of a bulk crystal in our DFT code, 2 runs (6 to 11 atoms): 5 to 8 s each on 16 vCPUs (AMD EPYC).", "r²SCAN+rVV10 relaxation of a slab in our DFT code, 3 runs (72 to 237 atoms): 22 to 1,616 s each on 16 vCPUs (AMD EPYC, Intel Xeon).", "r²SCAN+rVV10 single point of a slab in our DFT code (237 atoms): 382 s on 60 vCPUs (AMD EPYC).", "r²SCAN+rVV10 single point of a slab in our DFT code, 2 runs (72 to 165 atoms): 43 to 186 s each on 16 vCPUs (AMD EPYC)."]}